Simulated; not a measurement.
{"property": "wetting of a surface by a metal: the energies of its first pseudomorphic layers", "metal": "Zn", "substrate": "bare TaC(100)", "series": ["Whole layers on bare TaC(100), by the metal", "Whole layers of Zn, by the substrate"], "slab": "The slab was cut from the bulk crystal, with 8 atomic layers. The lowest 2 are held at the bulk's places. Its cell has 16 atoms. ", "method": "Plane-wave PAW DFT, with a dipole correction, a 15×15 k-mesh and 0.15 eV of Gaussian smearing, from which the energies are extrapolated to none. r²SCAN+rVV10 (cutoff 450 eV) chose the structures. PBEsol (420 eV), rev-vdW-DF2 (420 eV) and RPBE (420 eV) relaxed those again wherever they give a value, with no wider search. All are on r²SCAN+rVV10's lattice. In the DFT code each final energy had a search for lower electronic states with collinear spins, which doesn't try every magnetic order. There is no spin–orbit, zero-point or thermal term, and no vibrations were calculated. The free atom is in each method's lowest state, which needn't be the real atom's.", "search": "Each layer has one atom in the face's smallest cell. It was relaxed from several symmetric places on each of the lowest stacks so far. Each method then relaxed the best again from a shifted start with no symmetry, while the other places may be saddles. The face's smallest cell allows nothing with a longer period, such as a slightly denser or looser layer, a dislocation, a ripple, or an alloy or antiferromagnetic order within a layer, any of which could lie lower. The clean face is unreconstructed too, which favours wetting where the real one reconstructs.", "definitions": "A layer's energy is the best stack's with it less the best without it, for each atom, over the unstrained bulk metal. If the first is negative, a whole layer is lower than large islands on this bare surface, so the metal wets it in equilibrium. If it's positive, this pseudomorphic layer alone doesn't wet.", "known_errors": "This method missed our own mark against measurements. In r²SCAN+rVV10 the first layer's sign gave the observed growth in 29 of 35 pairs, and wrongly said 'wets' in 1 and 'does not wet' in 5, while guessing that metals alone are wetted gets 29. Most of the latter misses are cobalt's. Real growth needn't be in equilibrium, and no nitride or carbide was among those pairs. On twelve of their own faces, metals' layers, which should be zero, were within 0.04 eV of it (about 1% of their cohesive energies). The smallest cell can hold a layer that isn't stable. ", "doubts": ["Some of these results are doubtful; see the notes after them."], "layers'_energies_over_the_bulk_metal_eV": {"layer 1": {"r²SCAN+rVV10": 0.48, "PBEsol": 0.43, "rev-vdW-DF2": 0.31, "RPBE": 0.36}, "layer 2": {"r²SCAN+rVV10": -0.16, "PBEsol": -0.14, "rev-vdW-DF2": -0.08, "RPBE": -0.03}, "layer 3": {"r²SCAN+rVV10": 0.1, "PBEsol": 0.07, "rev-vdW-DF2": 0.03, "RPBE": 0.0}}, "agreement_on_the_sign": {"layer 1": "all 4 methods agree", "layer 2": "too close to tell, as a value is within 0.04 eV of zero", "layer 3": "too close to tell, as a value is within 0.04 eV of zero"}, "first_layer's_change_of_the_surface_energy_J_per_m2": {"r²SCAN+rVV10": 0.78, "PBEsol": 0.7, "rev-vdW-DF2": 0.5, "RPBE": 0.58}, "first_layer's_binding_against_free_atoms_eV": {"r²SCAN+rVV10": 1.21, "PBEsol": 1.15, "rev-vdW-DF2": 0.8, "RPBE": 0.38}, "free_atom's_unpaired_electrons": {"r²SCAN+rVV10": 0.0, "PBEsol": 0.0, "rev-vdW-DF2": 0.0, "RPBE": 0.0}, "bulk_metal_cohesive_energy_eV": {"r²SCAN+rVV10": 1.69, "PBEsol": 1.58, "rev-vdW-DF2": 1.1, "RPBE": 0.74}, "in_r²SCAN+rVV10": {"surface_cell_ang": [[2.62, -1.747], [1.747, 2.62]], "bulk_metal": "hcp, with a = 2.594 Å and c = 4.880 Å", "principal_strains_of_the_layers_percent": {"against bcc (100) at the same volume per atom": [3.2, 3.2]}, "clean_slab": {"work_function_eV": 3.68}, "with 1 layer": {"neighbours_beneath_from_the_first_layer_up": ["1 C at 2.12 Å, and straight above C at a depth of 2.12 Å"], "top_layer's_other_places_over_this_one_eV": {"1 Ta at 2.89 Å, and straight above Ta at a depth of 2.89 Å": 0.35}, "bader_charges_from_the_first_layer_up_e": [0.11], "Hirshfeld_moments_from_the_first_layer_up_muB": [0.0], "work_function_eV": 4.59, "atoms_ang": ["Ta 0.000 0.000 2.000", "C 2.184 0.437 2.000", "C 0.000 0.000 4.227", "Ta 2.184 0.437 4.227", "Ta 0.000 0.000 6.450", "C 2.184 0.437 6.456", "C 0.000 0.000 8.657", "Ta 2.184 0.437 8.711", "Ta 0.000 0.000 10.888", "C 2.184 0.437 10.917", "C 0.000 0.000 13.130", "Ta 2.184 0.437 13.118", "Ta 0.000 0.000 15.356", "C 2.184 0.437 15.363", "Ta 2.184 0.437 17.498", "C 0.000 0.000 17.584", "Zn 0.000 0.000 19.706"]}, "with 2 layers": {"neighbours_beneath_from_the_first_layer_up": ["1 C at 2.08 Å, and straight above C at a depth of 2.08 Å", "4 Zn at 2.49 Å, and straight above Ta at a depth of 3.35 Å"], "bader_charges_from_the_first_layer_up_e": [0.15, -0.04], "Hirshfeld_moments_from_the_first_layer_up_muB": [0.0, 0.0], "work_function_eV": 3.94, "atoms_ang": ["Ta 0.000 0.000 2.000", "C 2.184 0.437 2.000", "C 0.000 0.000 4.227", "Ta 2.184 0.437 4.227", "Ta 0.000 0.000 6.465", "C 2.184 0.437 6.452", "C 0.000 0.000 8.666", "Ta 2.184 0.437 8.704", "Ta 0.000 0.000 10.886", "C 2.184 0.437 10.930", "C 0.000 0.000 13.126", "Ta 2.184 0.437 13.155", "Ta 0.000 0.000 15.349", "C 2.184 0.437 15.373", "Ta 2.184 0.437 17.479", "C 0.000 0.000 17.640", "Zn 0.000 0.000 19.722", "Zn 2.184 0.437 20.832"]}, "with 3 layers": {"neighbours_beneath_from_the_first_layer_up": ["1 C at 2.04 Å, and straight above C at a depth of 2.04 Å", "4 Zn at 2.63 Å, and straight above Ta at a depth of 3.61 Å", "4 Zn at 2.61 Å and 1 Zn at 2.76 Å, and straight above Zn at a depth of 2.76 Å"], "bader_charges_from_the_first_layer_up_e": [0.17, -0.05, 0.02], "Hirshfeld_moments_from_the_first_layer_up_muB": [0.0, 0.0, 0.0], "work_function_eV": 4.06, "atoms_ang": ["Ta 0.000 0.000 2.000", "C 2.184 0.437 2.000", "C 0.000 0.000 4.227", "Ta 2.184 0.437 4.227", "Ta 0.000 0.000 6.456", "C 2.183 0.437 6.452", "C -0.001 0.001 8.660", "Ta 2.183 0.437 8.700", "Ta -0.001 0.001 10.880", "C 2.182 0.438 10.920", "C -0.002 0.001 13.124", "Ta 2.182 0.438 13.136", "Ta -0.002 0.001 15.343", "C 2.182 0.438 15.355", "Ta 2.182 0.438 17.460", "C -0.002 0.001 17.632", "Zn -0.002 0.001 19.674", "Zn 2.182 0.438 21.074", "Zn 4.365 0.875 22.437"]}}, "notes_on_the_results": {"doubts": ["With the stack of 2, a layer moved from r²SCAN+rVV10's structure by 0.3 Å in RPBE, so that energy is of another structure, which also affects any that is counted from it."]}, "run_times": ["r²SCAN+rVV10 relaxation of a clean slab (16 atoms): 367 s on 16 vCPUs (Intel Xeon).", "r²SCAN+rVV10 relaxation of whole layers, with the search for lower states, in the DFT code, 10 runs (17 to 19 atoms): 110 to 781 s each on 16 vCPUs (AMD EPYC, Intel Xeon).", "r²SCAN+rVV10 relaxation of whole layers from a shifted start, with no symmetry, in the DFT code, 7 runs (17 to 19 atoms): 71 to 172 s each on 16 vCPUs (AMD EPYC, Intel Xeon).", "PBEsol relaxation of a clean slab (16 atoms): 26 s on 16 vCPUs (Intel Xeon).", "PBEsol relaxation of whole layers, with the search for lower states, in the DFT code, 3 runs (17 to 19 atoms): 68 to 356 s each on 16 vCPUs (AMD EPYC, Intel Xeon).", "PBEsol relaxation of whole layers from a shifted start, with no symmetry, in the DFT code, 3 runs (17 to 19 atoms): 49 to 158 s each on 16 vCPUs (AMD EPYC, Intel Xeon).", "rev-vdW-DF2 relaxation of a clean slab (16 atoms): 38 s on 16 vCPUs (Intel Xeon).", "rev-vdW-DF2 relaxation of whole layers, with the search for lower states, in the DFT code, 3 runs (17 to 19 atoms): 92 to 432 s each on 16 vCPUs (Intel Xeon).", "rev-vdW-DF2 relaxation of whole layers from a shifted start, with no symmetry, in the DFT code, 3 runs (17 to 19 atoms): 48 to 82 s each on 16 vCPUs (AMD EPYC, Intel Xeon).", "RPBE relaxation of a clean slab (16 atoms): 18 s on 16 vCPUs (AMD EPYC).", "RPBE relaxation of whole layers, with the search for lower states, in the DFT code, 3 runs (17 to 19 atoms): 107 to 404 s each on 16 vCPUs (AMD EPYC, Intel Xeon).", "RPBE relaxation of whole layers from a shifted start, with no symmetry, in the DFT code, 3 runs (17 to 19 atoms): 44 to 175 s each on 16 vCPUs (AMD EPYC, Intel Xeon).", "r²SCAN+rVV10 single point of a clean slab, with the search for lower states, in the DFT code (16 atoms): 154 s on 16 vCPUs (AMD EPYC).", "r²SCAN+rVV10 states of a free atom in the DFT code (1 atoms): 23 s on 8 vCPUs (AMD EPYC).", "r²SCAN+rVV10 relaxation of a bulk metal in the DFT code (2 atoms): 10 s on 8 vCPUs (AMD EPYC).", "PBEsol single point of a clean slab, with the search for lower states, in the DFT code (16 atoms): 288 s on 16 vCPUs (Intel Xeon).", "PBEsol states of a free atom in the DFT code (1 atoms): 11 s on 8 vCPUs (AMD EPYC).", "PBEsol relaxation of a bulk metal in the DFT code (2 atoms): 8 s on 8 vCPUs (AMD EPYC).", "rev-vdW-DF2 single point of a clean slab, with the search for lower states, in the DFT code (16 atoms): 115 s on 16 vCPUs (AMD EPYC).", "rev-vdW-DF2 states of a free atom in the DFT code (1 atoms): 14 s on 8 vCPUs (AMD EPYC).", "rev-vdW-DF2 relaxation of a bulk metal in the DFT code (2 atoms): 12 s on 8 vCPUs (AMD EPYC).", "RPBE single point of a clean slab, with the search for lower states, in the DFT code (16 atoms): 131 s on 16 vCPUs (AMD EPYC).", "RPBE states of a free atom in the DFT code (1 atoms): 7 s on 8 vCPUs (AMD EPYC).", "RPBE relaxation of a bulk metal in the DFT code (2 atoms): 8 s on 8 vCPUs (AMD EPYC)."]}